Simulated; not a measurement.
{"series": "OH replaced by X (9.8 per nm², or 3/4 for each (1×1) cell of the unreconstructed face), on hydroxylated MgO(111), with 13.1 bridging OH per nm²", "what_changes": "the halogen X", "about": "These values are gathered from the members' own records, and the series may have further members that aren't given here. A pair of members is compared in the methods that have both. The methods disagree on it if two put it in opposite orders, each by more than any stated margin, and it's otherwise too close to tell if one is within that margin. Signs are counted likewise. A percentage is null where the mean size is within the margin. Agreement between methods doesn't show that they're right.", "quantities": [{"quantity": "the mean energy of OH(surface) + HX(g) → X(surface) + H₂O(g), in eV", "methods_and_checks": ["r²SCAN+rVV10, on the lowest structures that a search on learned potentials and DFT's relaxations found. A mean or a change counts from the starting surface. RPBE, rev-vdW-DF2 and HSE06 are single points on the r²SCAN+rVV10 structures and lattice, and of those only rev-vdW-DF2 has dispersion. The cell keeps the untreated lattice, so a modified layer can be strained. Energies have no zero-point, thermal or spin–orbit terms, and none is a barrier. These values haven't been checked against measurements."], "members": [{"member": "F", "note": "The added atoms lie on the surface, and break none of its back bonds.", "r²SCAN+rVV10": -0.76, "RPBE": -0.86, "rev-vdW-DF2": -0.74, "HSE06": -0.79}, {"member": "Cl", "note": "Back bonds broken in the cell, besides those of the atoms that were exchanged: 6. Added atoms that lie beneath a neighbour: 2. Atoms other than H, N, O, S and halogens that lie over 1.2 Å from the starting places that they best match: 3 Mg (up to 4.7 Å; 3 lifted by over 1.5 Å, and at most 3.3). New bonds among the surface's own atoms: 1 Mg–O. New bonds to the starting surface's terminal groups aren't counted, though those can take part.", "r²SCAN+rVV10": 0.34, "RPBE": 0.12, "rev-vdW-DF2": 0.27, "HSE06": 0.25}, {"member": "Br", "note": "Back bonds broken in the cell, besides those of the atoms that were exchanged: 7. Added atoms that lie beneath a neighbour: 2. Atoms other than H, N, O, S and halogens that lie over 1.2 Å from the starting places that they best match: 3 Mg (up to 4.3 Å; 2 lifted by over 1.5 Å, and at most 4.2). New bonds among the surface's own atoms: 1 Mg–O. New bonds to the starting surface's terminal groups aren't counted, though those can take part.", "r²SCAN+rVV10": 0.39, "RPBE": 0.19, "rev-vdW-DF2": 0.33, "HSE06": 0.31}], "agreement": {"margin": 0.03, "all methods": {"on_each_member's_sign": {"agree": 3, "disagree": 0}, "on_each_pair's_order": {"agree": 3, "disagree": 0}}, "RPBE against r²SCAN+rVV10": {"on_each_member's_sign": {"agree": 3, "disagree": 0}, "on_each_pair's_order": {"agree": 3, "disagree": 0}, "mean_difference": -0.173, "mean_absolute_difference_as_percent_of_the_mean_size": 34.9, "mean_absolute_difference_in_changes_between_members_as_percent_of_their_mean_size": 10.4}, "rev-vdW-DF2 against r²SCAN+rVV10": {"on_each_member's_sign": {"agree": 3, "disagree": 0}, "on_each_pair's_order": {"agree": 3, "disagree": 0}, "mean_difference": -0.0367, "mean_absolute_difference_as_percent_of_the_mean_size": 10.1, "mean_absolute_difference_in_changes_between_members_as_percent_of_their_mean_size": 7.8}, "HSE06 against r²SCAN+rVV10": {"on_each_member's_sign": {"agree": 3, "disagree": 0}, "on_each_pair's_order": {"agree": 3, "disagree": 0}, "mean_difference": -0.0667, "mean_absolute_difference_as_percent_of_the_mean_size": 13.4, "mean_absolute_difference_in_changes_between_members_as_percent_of_their_mean_size": 5.2}}}, {"quantity": "the rise of the vacuum level over the slab's inside, in eV", "methods_and_checks": [{"for": ["F"], "about": "r²SCAN+rVV10, on the lowest structures that a search on learned potentials and DFT's relaxations found. A mean or a change counts from the starting surface. RPBE, rev-vdW-DF2 and HSE06 are single points on the r²SCAN+rVV10 structures and lattice, and of those only rev-vdW-DF2 has dispersion. The cell keeps the untreated lattice, so a modified layer can be strained. Energies have no zero-point, thermal or spin–orbit terms, and none is a barrier. These values haven't been checked against measurements."}, {"for": ["Cl", "Br"], "about": "r²SCAN+rVV10, on the lowest structures that a search on learned potentials and DFT's relaxations found. A mean or a change counts from the starting surface. RPBE, rev-vdW-DF2 and HSE06 are single points on the r²SCAN+rVV10 structures and lattice, and of those only rev-vdW-DF2 has dispersion. The cell keeps the untreated lattice, so a modified layer can be strained. Energies have no zero-point, thermal or spin–orbit terms, and none is a barrier. These values haven't been checked against measurements. A rebuilt layer's shift of levels depends on the structure that its search ended in, which all the methods share. In 76 such layers a second search moved it by a mean 22% (0.24 eV) in r²SCAN+rVV10, and by up to 2 eV, with a change of sign. It moved 78 plain overlayers' shifts by a mean 4%, and seven of those by 0.05 to 0.5 eV."}], "members": [{"member": "F", "r²SCAN+rVV10": 2.97, "RPBE": 2.83, "rev-vdW-DF2": 2.86, "HSE06": 3.08}, {"member": "Cl", "r²SCAN+rVV10": 3.32, "RPBE": 3.19, "rev-vdW-DF2": 3.23, "HSE06": 3.39}, {"member": "Br", "r²SCAN+rVV10": 4.32, "RPBE": 4.16, "rev-vdW-DF2": 4.15, "HSE06": 4.39}], "agreement": {"margin": 0.03, "all methods": {"on_each_member's_sign": {"agree": 3, "disagree": 0}, "on_each_pair's_order": {"agree": 3, "disagree": 0}}, "RPBE against r²SCAN+rVV10": {"on_each_member's_sign": {"agree": 3, "disagree": 0}, "on_each_pair's_order": {"agree": 3, "disagree": 0}, "mean_difference": -0.143, "mean_absolute_difference_as_percent_of_the_mean_size": 4.1, "mean_absolute_difference_in_changes_between_members_as_percent_of_their_mean_size": 2.2}, "rev-vdW-DF2 against r²SCAN+rVV10": {"on_each_member's_sign": {"agree": 3, "disagree": 0}, "on_each_pair's_order": {"agree": 3, "disagree": 0}, "mean_difference": -0.123, "mean_absolute_difference_as_percent_of_the_mean_size": 3.5, "mean_absolute_difference_in_changes_between_members_as_percent_of_their_mean_size": 5.9}, "HSE06 against r²SCAN+rVV10": {"on_each_member's_sign": {"agree": 3, "disagree": 0}, "on_each_pair's_order": {"agree": 3, "disagree": 0}, "mean_difference": 0.0833, "mean_absolute_difference_as_percent_of_the_mean_size": 2.4, "mean_absolute_difference_in_changes_between_members_as_percent_of_their_mean_size": 3.0}}}, {"quantity": "the energy to take off MgX₂(g), in eV", "methods_and_checks": ["r²SCAN+rVV10. Each value is one local removal from the lowest structure that a search found, with ligands from within 5 Å. What stays behind was only relaxed, so a value is an upper bound, and can jump by several eV between members with the atom that was within reach and how well its hole heals. All the methods share those structures, so their agreement doesn't make such a jump a trend in etching. None has been checked against a measurement. RPBE, rev-vdW-DF2 and HSE06 are single points on the r²SCAN+rVV10 structures and lattice, and of those only rev-vdW-DF2 has dispersion. The cell keeps the untreated lattice, so a modified layer can be strained. Energies have no zero-point, thermal or spin–orbit terms, and none is a barrier."], "members": [{"member": "F", "note": "Bonds cut: 3 Mg–O and 5 Mg–F. It had 2 of its 2 ligands already.", "r²SCAN+rVV10": 7.05, "RPBE": 4.98, "rev-vdW-DF2": 6.19, "HSE06": 6.17}, {"member": "Cl", "note": "Bonds cut: 4 Mg–Cl. It had 2 of its 2 ligands already.", "r²SCAN+rVV10": 3.42, "RPBE": 1.95, "rev-vdW-DF2": 3.04, "HSE06": 2.71}, {"member": "Br", "note": "Bonds cut: 3 Mg–Br. It had 2 of its 2 ligands already.", "r²SCAN+rVV10": 2.03, "RPBE": 1.01, "rev-vdW-DF2": 1.81, "HSE06": 1.47}], "agreement": {"margin": 0.03, "all methods": {"on_each_member's_sign": {"agree": 3, "disagree": 0}, "on_each_pair's_order": {"agree": 3, "disagree": 0}}, "RPBE against r²SCAN+rVV10": {"on_each_member's_sign": {"agree": 3, "disagree": 0}, "on_each_pair's_order": {"agree": 3, "disagree": 0}, "mean_difference": -1.52, "mean_absolute_difference_as_percent_of_the_mean_size": 36.5, "mean_absolute_difference_in_changes_between_members_as_percent_of_their_mean_size": 20.9}, "rev-vdW-DF2 against r²SCAN+rVV10": {"on_each_member's_sign": {"agree": 3, "disagree": 0}, "on_each_pair's_order": {"agree": 3, "disagree": 0}, "mean_difference": -0.487, "mean_absolute_difference_as_percent_of_the_mean_size": 11.7, "mean_absolute_difference_in_changes_between_members_as_percent_of_their_mean_size": 12.7}, "HSE06 against r²SCAN+rVV10": {"on_each_member's_sign": {"agree": 3, "disagree": 0}, "on_each_pair's_order": {"agree": 3, "disagree": 0}, "mean_difference": -0.717, "mean_absolute_difference_as_percent_of_the_mean_size": 17.2, "mean_absolute_difference_in_changes_between_members_as_percent_of_their_mean_size": 6.4}}}]}